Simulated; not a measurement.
{"formula": "CuRuF7", "space_group": "Imma", "property": "surface energy and band edges", "of": {"face": "(0 1 1)", "terminations": ["F, with 2 F at 0.43 Å beneath it as cut", "F, with 3 F at 1.24 Å beneath it as cut"]}, "method": {"name": "r²SCAN on a slab", "program": "dft"}, "notes": ["The cut isn't flat, but goes round some atoms.", "The cut breaks 4.4 Cu–F (2.07 to 2.11 Å) bonds per nm², for the two new faces together.", "The slab's two sides differ, so its energy and stress are their means, and any pair of numbers is in the order of the terminations.", "The slab is bare and stoichiometric. A learned potential (PET-OMat) chose its cut.", "The remaining notes are on the crystal's structure and ground state.", "r²SCAN can choose the wrong magnetic order, or give one to a crystal that really has none."], "caution": "Some of these results are doubtful; see the notes after them.", "values": {"mean_surface_energy_J_per_m2": null, "ionisation_energy_eV": null, "electron_affinity_eV": null}, "structure": {"cell": {"a": 7.013, "b": 11.051, "c": 6.851}, "sites": [["Cu", "4c", 0.25, 0.25, 0.25], ["Ru", "4a", 0, 0, 0], ["F", "4e", 0, 0.25, 0.3334], ["F", "8h", 0, 0.0315, 0.7361], ["F", "16j", 0.1894, 0.1193, 0.0385]], "relaxed_in": "r²SCAN", "starting_structure": "a guess, made by putting other elements into another crystal's structure, and relaxing or resizing it with learned potentials", "slab": {"atoms": 54, "thickness_A": 17.5, "surface_cell": {"a": 7.01, "b": 7.42, "gamma": 118.8}}}, "ground_state": {"method": "r²SCAN", "program": "dft", "energy_above_hull_meV_per_atom": 0, "magnetic_order": "antiferromagnetic"}, "notes_on_the_results": {"notes": ["As cut, the slab has an electric field inside, from a polar cut or from charge that passes between its sides, and it wasn't relaxed. Another termination of this face needn't have one. Such a field tilts a slab's levels, and makes its energy depend on its thickness. So its figures are unreliable, and none is given as a value.", "The remaining notes are on the crystal's structure and ground state.", "In its magnetic order, a distortion strains the crystal by up to 0.7% and shifts atoms by up to 0.03 Å, which is averaged out in the structure that is given.", "Without a U, the gap in r²SCAN of a compound with moments on an open d shell can be several times too narrow.", "The ground state leaves out spin–orbit coupling, which is strong on Ru, and can change or remove the moments, and with them the order and any gap."], "on_the_method": {"known_error": "None applies, since it gives no value."}}, "run_times": {"this_property": ["The learned potential PET-OMat, first guess at the structure, which DFT may not use (18 atoms): 15 s on 4 vCPUs (Intel Xeon).", "The learned potential PET-OMat, screening and relaxations of candidate slabs, 7 runs: from 66 s (at most 96 atoms, 1 face) to 6.7 min (at most 96 atoms, 12 faces) on 16 vCPUs, summing to 17 min.", "r²SCAN single point, 32 runs (spin-polarised): from 9 s (18 atoms, 45 k-points) to 39 min (90 atoms, 64 k-points, cell with vacuum) on 16 vCPUs, summing to 3.9 h.", "r²SCAN single point (108 atoms, 40 k-points, spin-polarised, cell with vacuum): 16 min on 32 vCPUs (Intel Xeon).", "r²SCAN relaxation in a fixed cell, 2 runs (9 k-points, spin-polarised, cell with vacuum): 3.4 min (54 atoms, 11 steps) and 8.3 min (90 atoms, 8 steps) on 16 vCPUs (Intel Xeon).", "r²SCAN single point with band energies (90 atoms, 16 k-points, bands at 20 k-points, spin-polarised, cell with vacuum): 7.1 min on 16 vCPUs (Intel Xeon).", "r²SCAN single point with band energies (18 atoms, 3×3×3 k-mesh, bands at 1 k-point, spin-polarised): 35 s on 4 vCPUs (Intel Xeon).", "HSE06 single point with band energies (18 atoms, 3×3×3 k-mesh, bands at 4 k-points, spin-polarised): 67 s on 16 vCPUs (Intel Xeon).", "HSE06 single point (54 atoms, 9 k-points, spin-polarised, cell with vacuum): 6.4 min on 16 vCPUs (Intel Xeon).", "Together these used 82 vCPU-hours.", "These runs were for 9 cuts of its faces together."]}}